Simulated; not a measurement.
{"material": "P-3m1 Ge₂Sb₂Te₅(0001) on I4/mmm Ba₄As₂O(001)", "family": "junctions of semiconductors and insulators", "design": {"substrate": "Ba4As2O", "film": "Ge2Sb2Te5", "fit": 1}, "method": "One abrupt interface between two stoichiometric slabs in vacuum, at 0 K, with the film strained to the substrate. Indices are on the axes of each space group's standard setting. Each crystal was relaxed beforehand in r²SCAN+rVV10 in VASP. The learned potential PET-MAD ranked its faces and endings, and with D3 chose the arrangement, and but for magnetic metals and some other magnets set the film's thinning and inner displacements and each slab's far face, which DFT holds as they are. r²SCAN+rVV10 in our DFT code (PAW, 480 eV, dipole correction) relaxed up to 6 Å on each side of the interface, and the same atoms of each slab alone, for up to three pairs of endings. The values are those of the pair with the highest work of separation less the cost of its two cuts, which is the potential's less what the bare slabs gain in DFT. Band edges are those of the unstrained bulk crystals in HSE06, plus any spin–orbit shift from r²SCAN in VASP, lined up by the atoms' potentials in each slab's middle, and followed to the interface along any field there.", "check_against_measurements": {"summary": "The valence offsets were compared with published measurements on 103 pairs, whatever face was measured, and the conduction offsets on 40, many of them derived from measured gaps. They were 0.91 and 0.93 eV off (root mean square). Half of the valence offsets were within 0.38 eV, but 19 missed by over 1 eV, and the worst by 3.9 eV. Sorted afterwards, those with a face that is said to be made neutral by a partly filled plane, or with a warning of a field, did no better than predicting no change, and those with a gap of over 6 eV were about 1.2 eV off. The work and the dipole are unchecked. About a fifth of the library was added after this comparison: most of its magnets, ordered alloys and semimetals, every crystal of over 24 atoms, and those with Pr, Nd or a noble gas.", "properties": {"valence offset": {"bar": "missed, with a mean error in a change of 0.92 eV, against a bar of 0.35 and 1.76 for predicting no change", "least_change_taken_as_resolved": "0.95 eV"}, "conduction offset": {"bar": "missed, with a mean error in a change of 0.70 eV, against a bar of 0.35 and 1.42 for predicting no change", "least_change_taken_as_resolved": "0.95 eV"}}}, "known_limit": "Our DFT code often warns that a k-mesh, which is shifted off Γ, lacks the crystal's symmetry. For 107 bulk crystals with that warning, the HSE06 gaps were within 0.1 eV of VASP's. Its effect on the slabs is untested.", "warnings": ["Spin–orbit coupling may close or invert Ge₂Sb₂Te₅'s gap, which these edges don't allow for, so they may be out by a few tenths of an eV.", "Ge₂Sb₂Te₅ is a small ordered cell, which stands for a crystal whose mixed atoms are usually disordered. Its gap and band edges may differ from a random one's by a few tenths of an eV.", "Nothing tests how far the two crystals would react in time, or whether this interface could be grown. Other faces, endings or oxygen contents can give very different values."], "substrate": {"formula": "Ba4As2O", "space_group": "I4/mmm", "lattice_lengths_A": [5.136, 5.136, 17.242], "face": "(001)", "cells_in_the_ending": 1, "outer_planes_before_relaxing": "Ba, As at 0.7 Å", "on_the_relaxed_bare_face": "each element's outermost atom lies at a depth of 0.0 Å for Ba, 0.7 Å for As and 2.5 Å for O", "hse06_gap_eV": 1.13, "r2scan_rvv10_gap_without_spin_orbit_coupling_eV": 0.94, "spin_orbit_coupling_included": true, "bare_ionisation_energy_eV": 3.31, "bare_electron_affinity_eV": 2.17}, "film": {"formula": "Ge2Sb2Te5", "space_group": "P-3m1", "lattice_lengths_A": [4.243, 4.243, 17.33], "face": "(0001)", "cells_in_the_ending": 1, "outer_planes_before_relaxing": "Te, Sb at 1.7 Å", "on_the_relaxed_bare_face": "each element's outermost atom lies at a depth of 0.0 Å for Te, 1.7 Å for Sb and 5.4 Å for Ge", "note": "The lattice lengths are the unstrained crystal's, and the bare levels the strained film's.", "hse06_gap_eV": 0.33, "r2scan_rvv10_gap_without_spin_orbit_coupling_eV": 0.37, "spin_orbit_coupling_included": true, "bare_ionisation_energy_eV": 4.73, "bare_electron_affinity_eV": 4.39}, "fit": "5 cells of Ge₂Sb₂Te₅(0001) on 3 of Ba₄As₂O(001), with [1-100] along [1-10], in 79.1 Å² and 153 atoms; the film is strained by +2.7% and −1.2% in the plane and −0.4% along its normal", "values": {"valence_offset_eV": 0.02, "conduction_offset_eV": -0.78, "work_of_separation_J_per_m2": 0.5, "shortest_distance_across_A": 3.52, "interface_dipole_eV": 1.44, "alignment": "between types I and II, as the two valence edges are nearly level"}, "standard_errors": {}, "definitions": {"valence_offset_eV": "The film's valence edge less the substrate's.", "conduction_offset_eV": "The film's conduction edge less the substrate's.", "work_of_separation_J_per_m2": "The energy to part the interface into two relaxed slabs, with the film still strained.", "shortest_distance_across_A": "The shortest distance between an atom of the substrate and one of the film.", "interface_dipole_eV": "How far joining raises the film's levels against the substrate's, from where a common vacuum level puts them."}, "search": ["the learned potential PET-MAD, with D3's dispersion, relaxed 32 placings, and has a work of separation of 0.61 J/m² for this one", "Ba₄As₂O ends, before relaxing and in one cell of its face, in Ba, As at 0.7 Å", "Ge₂Sb₂Te₅ ends, before relaxing and in one cell of its face, in Te, Sb at 1.7 Å"], "other_endings": [], "bonding": "shortest distance across 3.52 Å (Te–Ba, the film's atom first); contacts within 1.17 times their covalent radii and 0.7 Å of both atoms' shortest: Te–Ba 10.1 per nm² at 3.52–3.90 Å", "structure": {"cell_A": [[5.136, 5.136, 0.0], [-10.272, 5.136, 0.0], [0.0, 0.0, 71.68]], "symbols": "Ba As Ba Ba O As Ba Ba As Ba Ba O As Ba Ba As Ba Ba O As Ba Ba As Ba Ba O As Ba Ba As Ba Ba O As Ba Ba As Ba Ba O As Ba Ba As Ba Ba O As Ba Ba As Ba Ba O As Ba Ba As Ba Ba O As Ba Te Sb Te Ge Te Ge Te Sb Te Te Sb Te Ge Te Ge Te Sb Te Te Sb Te Ge Te Ge Te Sb Te Te Sb Te Ge Te Ge Te Sb Te Te Sb Te Ge Te Ge Te Sb Te Te Sb Te Ge Te Ge Te Sb Te Te Sb Te Ge Te Ge Te Sb Te Te Sb Te Ge Te Ge Te Sb Te Te Sb Te Ge Te Ge Te Sb Te Te Sb Te Ge Te Ge Te Sb Te", "substrate_atoms": 63, "positions_from_the_learned_potential_A": [[-5.13, 5.15, 6.9], [-2.57, 7.7, 7.63], [-2.57, 5.14, 9.87], [-5.14, 7.71, 9.88], [-5.13, 5.14, 9.46], [-2.57, 7.7, 12.37], [-5.14, 5.14, 13.05], [-2.57, 7.7, 15.63], [-5.14, 5.14, 16.31], [-5.14, 7.7, 18.65], [-2.57, 5.14, 18.65], [-2.57, 7.7, 18.65], [-5.14, 5.14, 20.99], [-2.57, 7.7, 21.67], [-5.14, 5.14, 24.25], [-2.57, 7.7, 24.93], [-2.57, 5.04, 27.24], [-5.11, 7.71, 27.22], [-5.14, 5.13, 26.9], [-2.6, 7.61, 29.58], [-4.81, 5.17, 30.58], [0.0, 0.01, 6.9], [2.56, 2.57, 7.63], [-7.71, 5.14, 9.87], [-0.0, 2.57, 9.88], [0.0, 0.0, 9.46], [2.57, 2.57, 12.37], [0.0, 0.0, 13.05], [2.57, 2.57, 15.63], [0.0, 0.0, 16.31], [0.0, 2.57, 18.65], [-7.7, 5.14, 18.65], [2.57, 2.57, 18.65], [0.0, 0.0, 20.99], [2.57, 2.57, 21.67], [0.0, 0.0, 24.25], [2.57, 2.57, 24.93], [-7.69, 5.18, 27.41], [0.05, 2.58, 27.48], [0.03, 0.03, 26.96], [-7.58, 7.74, 29.61], [-5.34, 9.89, 30.66], [0.0, 5.15, 6.9], [-2.57, 2.57, 7.63], [2.57, 5.14, 9.87], [-5.14, 2.57, 9.88], [0.0, 5.14, 9.46], [-2.57, 2.57, 12.37], [0.0, 5.14, 13.05], [-2.57, 2.57, 15.63], [0.0, 5.14, 16.31], [-0.0, 7.7, 18.65], [2.57, 5.14, 18.65], [-2.57, 2.57, 18.65], [0.0, 5.14, 20.99], [-2.57, 2.57, 21.67], [0.0, 5.14, 24.25], [-2.57, 2.57, 24.93], [2.57, 5.19, 27.27], [-0.1, 7.7, 27.23], [0.0, 5.12, 26.91], [-2.69, 2.58, 29.56], [0.01, 5.6, 30.64], [-0.24, 5.84, 64.78], [0.39, 3.54, 63.1], [2.21, 5.21, 61.09], [-0.3, 6.04, 59.43], [0.54, 3.51, 57.7], [2.1, 5.36, 55.99], [-0.15, 5.93, 54.34], [0.45, 3.63, 52.33], [2.25, 5.28, 50.65], [-0.2, 5.91, 47.55], [0.41, 3.59, 45.86], [2.22, 5.23, 43.83], [-0.3, 6.04, 42.18], [0.54, 3.51, 40.45], [2.1, 5.36, 38.73], [-0.12, 5.98, 37.02], [0.51, 3.7, 35.07], [2.34, 5.35, 33.35], [-3.32, 8.92, 64.78], [-2.7, 6.63, 63.1], [-6.01, 3.16, 61.09], [-3.38, 9.13, 59.43], [-2.54, 6.59, 57.7], [-6.12, 3.31, 55.99], [-3.24, 9.01, 54.34], [-2.63, 6.71, 52.33], [-5.96, 3.23, 50.65], [-3.29, 8.99, 47.55], [-2.67, 6.67, 45.86], [-5.99, 3.17, 43.83], [-3.38, 9.13, 42.18], [-2.54, 6.59, 40.45], [-6.12, 3.31, 38.73], [-3.22, 9.05, 37.03], [-2.58, 6.68, 35.05], [-5.86, 3.14, 33.27], [-4.35, 4.82, 64.78], [-3.72, 2.52, 63.1], [-1.9, 4.18, 61.09], [-4.41, 5.02, 59.43], [-3.57, 2.48, 57.7], [-2.01, 4.33, 55.99], [-4.26, 4.9, 54.34], [-3.66, 2.6, 52.33], [-1.85, 4.25, 50.65], [-4.31, 4.88, 47.55], [-3.7, 2.56, 45.86], [-1.89, 4.2, 43.83], [-4.41, 5.02, 42.18], [-3.57, 2.48, 40.45], [-2.01, 4.33, 38.73], [-4.24, 4.94, 37.01], [-3.63, 2.6, 35.05], [-1.86, 4.31, 33.32], [-1.27, 1.73, 64.78], [4.49, 4.57, 63.1], [-9.09, 6.24, 61.09], [-1.32, 1.94, 59.43], [-5.62, 9.67, 57.7], [1.07, 1.25, 55.99], [-1.18, 1.82, 54.34], [4.56, 4.66, 52.33], [-9.04, 6.31, 50.65], [-1.23, 1.8, 47.55], [4.52, 4.62, 45.86], [-9.08, 6.25, 43.83], [-1.32, 1.94, 42.18], [-5.62, 9.67, 40.45], [1.07, 1.25, 38.73], [-1.13, 1.85, 37.03], [4.69, 4.76, 35.13], [-8.97, 6.41, 33.36], [-7.43, 7.9, 64.78], [-6.8, 5.6, 63.1], [-4.98, 7.26, 61.09], [2.79, 2.96, 59.43], [-6.65, 5.56, 57.7], [-5.09, 7.42, 55.99], [-7.34, 7.98, 54.34], [-6.74, 5.68, 52.33], [-4.94, 7.34, 50.65], [-7.39, 7.96, 47.55], [-6.78, 5.64, 45.86], [-4.97, 7.28, 43.83], [2.79, 2.96, 42.18], [-6.65, 5.56, 40.45], [-5.09, 7.42, 38.73], [-7.32, 7.97, 36.99], [-6.67, 5.72, 35.08], [-4.87, 7.37, 33.34]], "relaxed_positions_A": [[-5.13, 5.15, 6.9], [-2.57, 7.7, 7.63], [-2.57, 5.14, 9.87], [-5.14, 7.71, 9.88], [-5.13, 5.14, 9.46], [-2.57, 7.7, 12.37], [-5.14, 5.14, 13.05], [-2.57, 7.7, 15.63], [-5.14, 5.14, 16.31], [-5.14, 7.7, 18.65], [-2.57, 5.14, 18.65], [-2.57, 7.7, 18.65], [-5.14, 5.14, 20.99], [-2.57, 7.7, 21.67], [-5.14, 5.14, 24.25], [-2.57, 7.7, 24.93], [-2.55, 5.12, 27.34], [-5.12, 7.7, 27.26], [-5.13, 5.15, 27.56], [-2.58, 7.72, 29.59], [-5.09, 5.17, 30.28], [0.0, 0.01, 6.9], [2.56, 2.57, 7.63], [-7.71, 5.14, 9.87], [-0.0, 2.57, 9.88], [0.0, 0.0, 9.46], [2.57, 2.57, 12.37], [0.0, 0.0, 13.05], [2.57, 2.57, 15.63], [0.0, 0.0, 16.31], [0.0, 2.57, 18.65], [-7.7, 5.14, 18.65], [2.57, 2.57, 18.65], [0.0, 0.0, 20.99], [2.57, 2.57, 21.67], [0.0, 0.0, 24.25], [2.57, 2.57, 24.93], [-7.73, 5.17, 27.39], [0.0, 2.58, 27.55], [-0.02, -0.01, 27.66], [-7.63, 7.7, 29.62], [-5.25, 10.02, 30.34], [0.0, 5.15, 6.9], [-2.57, 2.57, 7.63], [2.57, 5.14, 9.87], [-5.14, 2.57, 9.88], [0.0, 5.14, 9.46], [-2.57, 2.57, 12.37], [0.0, 5.14, 13.05], [-2.57, 2.57, 15.63], [0.0, 5.14, 16.31], [0.0, 7.7, 18.65], [2.57, 5.14, 18.65], [-2.57, 2.57, 18.65], [0.0, 5.14, 20.99], [-2.57, 2.57, 21.67], [0.0, 5.14, 24.25], [-2.57, 2.57, 24.93], [2.56, 5.15, 27.3], [-0.02, 7.73, 27.27], [0.01, 5.17, 27.65], [-2.64, 2.6, 29.59], [0.03, 5.41, 30.34], [-0.25, 5.79, 64.57], [0.38, 3.49, 62.88], [2.2, 5.16, 60.88], [-0.3, 5.99, 59.22], [0.54, 3.46, 57.49], [2.09, 5.31, 55.78], [-0.16, 5.88, 54.13], [0.44, 3.58, 52.12], [2.25, 5.23, 50.44], [-0.21, 5.86, 47.34], [0.4, 3.54, 45.64], [2.22, 5.17, 43.62], [-0.3, 5.99, 41.96], [0.54, 3.46, 40.23], [2.09, 5.31, 38.52], [-0.12, 5.9, 36.85], [0.51, 3.67, 34.86], [2.37, 5.32, 33.17], [-3.33, 8.87, 64.57], [-2.7, 6.57, 62.88], [-6.02, 3.1, 60.88], [-3.39, 9.07, 59.22], [-2.55, 6.54, 57.49], [-6.12, 3.25, 55.78], [-3.24, 8.96, 54.13], [-2.64, 6.66, 52.12], [-5.97, 3.17, 50.44], [-3.29, 8.94, 47.34], [-2.68, 6.62, 45.64], [-6.0, 3.12, 43.62], [-3.39, 9.07, 41.96], [-2.55, 6.54, 40.23], [-6.12, 3.25, 38.52], [-3.21, 8.97, 36.83], [-2.57, 6.64, 34.78], [-5.88, 3.02, 33.0], [-4.36, 4.76, 64.57], [-3.73, 2.46, 62.88], [-1.91, 4.13, 60.88], [-4.41, 4.96, 59.22], [-3.57, 2.43, 57.49], [-2.02, 4.28, 55.78], [-4.27, 4.85, 54.13], [-3.66, 2.55, 52.12], [-1.86, 4.2, 50.44], [-4.32, 4.83, 47.34], [-3.7, 2.51, 45.64], [-1.89, 4.15, 43.62], [-4.41, 4.96, 41.96], [-3.57, 2.43, 40.23], [-2.02, 4.28, 38.52], [-4.23, 4.87, 36.84], [-3.65, 2.55, 34.84], [-1.85, 4.18, 33.1], [-1.27, 1.68, 64.57], [4.49, 4.52, 62.88], [-9.1, 6.18, 60.88], [-1.33, 1.88, 59.22], [-5.63, 9.62, 57.49], [1.07, 1.2, 55.78], [-1.19, 1.77, 54.13], [4.55, 4.6, 52.12], [-9.05, 6.26, 50.44], [-1.24, 1.75, 47.34], [4.51, 4.56, 45.64], [-9.08, 6.2, 43.62], [-1.33, 1.88, 41.96], [-5.63, 9.62, 40.23], [1.07, 1.2, 38.52], [-1.13, 1.79, 36.84], [4.71, 4.75, 34.92], [-8.89, 6.42, 33.14], [-7.44, 7.84, 64.57], [-6.81, 5.55, 62.88], [-4.99, 7.21, 60.88], [2.78, 2.91, 59.22], [-6.65, 5.51, 57.49], [-5.1, 7.36, 55.78], [-7.35, 7.93, 54.13], [-6.75, 5.63, 52.12], [-4.94, 7.28, 50.44], [-7.4, 7.91, 47.34], [-6.79, 5.59, 45.64], [-4.97, 7.23, 43.62], [2.78, 2.91, 41.96], [-6.65, 5.51, 40.23], [-5.1, 7.36, 38.52], [-7.3, 7.92, 36.8], [-6.65, 5.72, 34.87], [-4.84, 7.35, 33.1]], "largest_force_eV_per_A": 0.031}, "run_times": ["structure search with the learned potential PET-MAD and D3 (153 atoms): 189 s on 16 vCPUs (AMD EPYC).", "r²SCAN+rVV10 potentials and edges of a bulk crystal in our DFT code, 2 runs (7 to 9 atoms): 6 to 9 s each on 16 vCPUs (AMD EPYC).", "HSE06 band edges of a bulk crystal in our DFT code, 2 runs (7 to 9 atoms): 10 to 17 s each on 16 vCPUs (AMD EPYC).", "r²SCAN+rVV10 relaxation of a slab in our DFT code, 3 runs (63 to 153 atoms): 78 to 2,690 s each on 16 vCPUs (Intel Xeon).", "r²SCAN+rVV10 single point of a slab in our DFT code, 3 runs (63 to 153 atoms): 105 to 634 s each on 16 vCPUs (AMD EPYC, Intel Xeon)."]}